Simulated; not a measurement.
{"reaction": "MoO2Br2 + Si(OCH3)(OSiH3)3 → MoO2(OSi(OSiH3)3)Br + CH3Br", "site": "Si(OCH3)(OSiH3)3 stands for a methoxy group. The surface is silica.", "what": "Exchange. It breaks Mo–Br and C–O, and makes Mo–O and C–Br.", "about": "In area-selective deposition, unwanted growth often starts at a few sites or flaws of the surface that should stay bare. This is one first reaction at such a site, of a precursor, a fragment of one, an inhibitor, a co-reactant or a by-product. The second reactant is a small molecule that stands for one site of a surface, and its other groups only cap the bonds that would go on into the solid. It's free in the gas, so it lacks the solid's stiffness, crowding and neighbouring sites, and a cap that bends round and binds can set a value or a trend. Each molecule is taken as a monomer, though some dimerise, as many of Al's do. The entropies and rates are those of two free molecules, so they don't give a chance of sticking to a surface. The reaction was listed by rule, so the same pair may react faster in another way, and its molecules may never have been made. A complex may be held by a cap, and needn't be the lowest. Formulas show which atoms were joined at the start, and no multiple bonds.", "method": {"program": "PySCF 2.15.1, in Gaussian basis sets with density fitting. Elements beyond Kr have scalar-relativistic core potentials, and lighter ones no relativity.", "search": "The learned potential OrbMol-v2 searched each molecule's shapes, conformers and spins. It sought the path from random guesses with the bonds half made, and by drawing the free molecules together, and followed each saddle down on both sides. Isomers of one complex are taken to interconvert freely.", "structures": "The lowest few forms of each molecule and the lowest path's saddles were relaxed in ωB97X-D3(BJ), in def2-TZVP with def2-SVP on C and H. So were that path's intermediates, and the reactants' complex and the deepest one where the potential binds them by over 34 kJ/mol, in one whole spin. That functional also gave the harmonic vibrations (by finite differences), the dipoles, the Mayer bond orders and the Hirshfeld charges, whose free atoms are spherical, spin-restricted Hartree–Fock ones.", "energies": "Single points on those structures in def2-TZVPD, with no counterpoise correction. ωB97M-V is the main method, and each molecule has the spin that is lowest in it. Open shells are unrestricted, and so is a singlet saddle, pair's complex or molecule with a partly filled d shell, where ωB97X-D3(BJ) finds that lower. Those states were tested for stability only in that functional, from which the others start. The d⁰ molecules of Cr, Ru and Os were tested too, unless a doubt says otherwise, but are taken as open shells only where all four functionals prefer that by 8 kJ/mol or more, since exact exchange favours it. Other singlet molecules are restricted and untested. r²SCAN has no exact exchange, and usually puts barriers too low. Spin–orbit coupling is left out, but for the levels of free O, OH and halogen atoms, which are from separate first-order PBE0 runs in our DFT code.", "thermal_terms": "Ideal gases at 1 bar, of rigid rotors with unscaled harmonic vibrations, each in one conformer. The entropy of modes under about 100 cm⁻¹ is damped by Grimme's formula. All the methods share these terms.", "rates": "Transition-state theory from the free reactants over each saddle, with Eckart's tunnelling. That is in series with their meeting, as hard spheres 5 Å across, and with the products' parting, by detailed balance with such a meeting (or for a single product, with its falling apart at kT/h). They're forward rates, in the limit of high pressure, with any complex in a steady state. An error of 10 kJ/mol changes one eightfold at 300 °C. The shared entropies' error can be tenfold too, and isn't in the spread."}, "known_errors": ["Against measurements on small molecules, ωB97M-V missed three of our five marks. Its reaction enthalpies are off by 7 kJ/mol on average (8%) in 27 cases with no transition metal, which passed, and by 20 (24%) in 14 with one, which missed. Its 16 rates of abstraction are off threefold on average, which passed. Its 12 other rates are off twentyfold, and their changes between like cases by 106%, which missed. The worst are its only two of transition metals: Ti(NMe2)4 with NH3 is ten million times too slow, for no known reason, and Fe(CO)4 with H2, which changes spin, 20,000 times too fast. Its 20 activation energies are off by 7 kJ/mol (42%), which missed. In that order CCSD(T), which lacks that Ti case, is off by 6%, 16%, elevenfold, eightfold and 21%. Four more cases have no calculated rate. Nearly all the rates are of silanes and germanes, and none is of Mo, W, Ru, Rh or Ir, nor of an exchange between centres, a silylation, an addition to an oxo or a transfer of O.", "In 47 random cases with a rate, most of them small, a separate search from other random starts gave one over ten times higher in 1 (2%), by 300,000 times, and over ten times lower in 2.", "DFT refines only the potential's lowest saddle for a stage, unless that fails. ", "No site's model was checked against a measurement on a surface. So a small difference between two sites may be chance."], "molecules": {"MoO2Br2": {"spin": "singlet", "reacting_bonds": ["Mo–Br 2.38 Å, order 1.03"], "charges_e": ["Mo +0.83"], "dipole_D": 1.25, "symmetry_number": 2}, "Si(OCH3)(OSiH3)3": {"spin": "singlet", "reacting_bonds": ["C–O 1.42 Å, order 0.87"], "charges_e": ["C -0.02"], "dipole_D": 1.13, "symmetry_number": 1}, "MoO2(OSi(OSiH3)3)Br": {"spin": "singlet", "reacting_bonds": ["Mo–O 1.86 Å, order 0.90"], "charges_e": ["Mo +0.93"], "dipole_D": 2.37, "symmetry_number": 1}, "CH3Br": {"spin": "singlet", "reacting_bonds": ["C–Br 1.93 Å, order 1.00"], "charges_e": ["C -0.10"], "dipole_D": 1.89, "symmetry_number": 3}}, "reaction_enthalpy_at_298_K_kJ_mol": {"ωB97M-V": -29.3, "PW6B95-D3(BJ)": -30.5, "PBE0-D3(BJ)": -25.3, "r²SCAN-D4": -25.5, "range": "5.2 kJ/mol, 19% of their mean size", "signs": "agree"}, "of_which_zero_point_kJ_mol": -2.0, "reaction_entropy_at_298_K_J_mol_K": -42.6, "ωB97M-V_reaction_free_energy_at_1_bar_kJ_mol": {"100 °C": -13.6, "200 °C": -9.8, "300 °C": -6.0, "400 °C": -2.4}, "paths": [{"whole_spin": "singlet", "tries": 224, "path": "The lowest found. A lower one may exist.", "stages": [{"saddle_between": "the reactants' complex and the products' complex, by descents on the potential, whose saddle is like this one", "imaginary_mode_cm-1": "577i", "enthalpy_over_the_free_reactants_at_298_K_kJ_mol": {"ωB97M-V": 187.0, "PW6B95-D3(BJ)": 174.6, "PBE0-D3(BJ)": 187.8, "r²SCAN-D4": 173.8, "range": "14.0 kJ/mol, 8% of their mean size", "signs": "agree"}, "of_which_zero_point_kJ_mol": -0.7, "entropy_at_298_K_J_mol_K": -229.1, "parting": ["Mo–Br 2.61 Å, order 0.71", "C–O 2.14 Å, order 0.24"], "forming": ["Mo–O 2.01 Å, order 0.52", "C–Br 2.66 Å, order 0.42"], "charge_on_the_first_reactants_atoms_e": -0.13, "structure_Å": "Mo 0.00 0.00 0.00; Br -2.53 0.00 0.64; Br -0.80 -1.14 -2.01; O 1.26 0.87 -0.70; O 0.68 -1.22 0.89; C -1.75 1.19 2.89; H -1.28 0.27 3.23; H -1.27 2.14 3.12; H -2.84 1.21 2.83; O -0.25 1.43 1.39; Si 0.66 2.81 1.35; O 0.16 3.67 2.64; Si 0.95 4.80 3.56; H 1.80 5.66 2.70; H 1.79 4.11 4.57; H -0.08 5.61 4.24; O 0.37 3.62 -0.01; Si -0.30 3.29 -1.48; H 0.74 3.12 -2.51; H -1.20 4.42 -1.83; H -1.13 2.06 -1.37; O 2.24 2.52 1.55; Si 3.60 2.13 0.70; H 3.77 0.66 0.67; H 4.73 2.74 1.43; H 3.53 2.69 -0.67"}], "lowest_complexes_found": [{"what": "the reactants' complex", "enthalpy_over_the_free_reactants_at_298_K_kJ_mol": {"ωB97M-V": -49.8, "PW6B95-D3(BJ)": -54.9, "PBE0-D3(BJ)": -44.3, "r²SCAN-D4": -39.9, "range": "15.0 kJ/mol, 32% of their mean size", "signs": "agree"}, "entropy_at_298_K_J_mol_K": -220.4, "parting": ["Mo–Br 2.42 Å, order 1.03", "C–O 1.44 Å, order 0.84"], "forming": ["Mo–O 2.42 Å, order 0.17", "C–Br 3.42 Å, order 0.00"], "charge_on_the_first_reactants_atoms_e": -0.01}, {"what": "the products' complex", "enthalpy_over_the_free_reactants_at_298_K_kJ_mol": {"ωB97M-V": -58.1, "PW6B95-D3(BJ)": -61.3, "PBE0-D3(BJ)": -53.2, "r²SCAN-D4": -50.5, "range": "10.8 kJ/mol, 19% of their mean size", "signs": "agree"}, "entropy_at_298_K_J_mol_K": -208.3, "parting": ["Mo–Br 3.37 Å, order 0.15", "C–O 4.29 Å, order 0.00"], "forming": ["Mo–O 1.85 Å, order 0.86", "C–Br 1.93 Å, order 0.98"], "charge_on_the_first_reactants_atoms_e": 0.15}]}], "rates": {"°C": [100, 200, 300, 400], "log10_rate_constant_cm3_per_molecule_and_s": {"ωB97M-V": [-44.4, -38.7, -34.9, -32.1], "PW6B95-D3(BJ)": [-42.7, -37.3, -33.7, -31.2], "PBE0-D3(BJ)": [-44.5, -38.8, -34.9, -32.2], "r²SCAN-D4": [-42.6, -37.2, -33.7, -31.1], "range": [1.9, 1.6, 1.2, 1.1]}, "ωB97M-V_log10_chance_per_collision": [-34.7, -29.0, -25.3, -22.6], "ωB97M-V_limited_at_300_°C_by": "a saddle", "ωB97M-V_tunnelling_factor_at_the_highest_saddle": [1.2, 1.1, 1.1, 1.1]}, "run_times": ["search over shapes, conformers and spins, with the learned potential OrbMol-v2, 4 runs (5 to 21 atoms): 15 to 129 s each on 4 vCPUs (AMD EPYC).", "ωB97X-D3(BJ) relaxations and vibrations, and single points in four functionals, in PySCF (5 atoms): 280 s on 8 vCPUs (AMD EPYC).", "ωB97X-D3(BJ) relaxations and vibrations, and single points in four functionals, in PySCF (21 atoms): 1,387 s on 16 vCPUs (AMD EPYC).", "ωB97X-D3(BJ) relaxations and vibrations, and single points in four functionals, in PySCF (21 atoms): 4,386 s on 32 vCPUs (AMD EPYC).", "ωB97X-D3(BJ) relaxations and vibrations, and single points in four functionals, in PySCF (5 atoms): 45 s on 4 vCPUs (AMD EPYC).", "search for a reaction's path, with the learned potential OrbMol-v2, 2 runs (26 atoms): 1,473 to 1,645 s each on 16 vCPUs (AMD EPYC).", "ωB97X-D3(BJ) saddle search and vibrations, and single points in four functionals, in PySCF (26 atoms): 6,541 s on 32 vCPUs (Intel Xeon).", "ωB97X-D3(BJ) relaxation of a complex, its vibrations, and single points in four functionals, in PySCF, 2 runs (26 atoms): 6,090 to 6,776 s each on 32 vCPUs (AMD EPYC)."]}